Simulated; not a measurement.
{"formula": "La3BiO3", "space_group": "C2/m", "property": "phonon spectrum", "method": {"name": "harmonic phonons by finite displacements in r²SCAN", "program": "The DFT code for the forces and phonopy 4.13 for the interpolation, with our own scripts for the force constants and sums", "known_error": "In our tests of r²SCAN on insulators without moments, the highest optical frequency at Γ, without any longitudinal shift, was typically 1.3% from the measured one (91 crystals) and the entropy at 298 K 1.2% (62), with nine in ten within about 6 and 4%, but one soft polar mode was 30% too low."}, "notes": ["The force constants are from frozen waves at 12 distinct wavevectors, on a superlattice that is at least 18 Å across.", "The LO–TO splitting is from Born charges and ε∞ found by perturbation theory with r²SCAN.", "The optical frequencies at Γ are without the shift of the longitudinal modes.", "The sums over the modes are given whether or not the crystal survives to each temperature, and leave out anharmonicity and thermal expansion.", "An instability between the calculated wavevectors could be missed, as could a weak one to a uniform strain.", "The Debye temperature is that of a Debye spectrum with the same mean frequency, and can lie far from the usual one, which rests on the sound waves.", "The dispersion's lines are in the reciprocal axes of the conventional cell, and run from Γ up to the wave that doubles the primitive cell. A point with * is interpolated, which is least sure for the lowest branches, and can make a real mode imaginary. At ζ = 0 the longitudinal modes have their shift for that direction.", "Wavevectors q are in the reciprocal axes of the conventional cell.", "The vibrations are calculated without spin–orbit coupling, which can shift them with such heavy atoms.", "The remaining notes are on the crystal's structure and ground state.", "With spin–orbit coupling a gap in r²SCAN is usually too narrow, so it needn't be nearer the real one than the gap without."], "values": {"has_imaginary_modes": false, "highest_frequency_cm-1": 511, "optical_frequencies_at_gamma_cm-1": [44, 57, 68, 71, 73, 74, 77, 81, 84, 85, 98, 104, 107, 110, 113, 118, 126, 133, 142, 145, 174, 197, 215, 230, 258, 281, 290, 291, 303, 308, 313, 319, 322, 361, 365, 399, 400, 452, 458], "highest_longitudinal_frequency_at_gamma_cm-1": 509, "frequencies_at_zone_boundary_cm-1": {"q = (0, 0, 1/2)": [28, 33, 33, 36, 54, 62, 62, 72, 74, 81, 87, 89, 90, 97, 99, 102, 107, 114, 120, 125, 136, 150, 153, 179, 196, 222, 232, 257, 285, 286, 291, 306, 309, 319, 319, 361, 367, 385, 393, 438, 454, 468], "q = (1, 0, 0)": [43, 47, 52, 53, 54, 61, 63, 70, 71, 76, 83, 85, 95, 100, 100, 107, 107, 110, 120, 125, 133, 143, 145, 178, 194, 214, 221, 276, 284, 287, 292, 310, 311, 315, 319, 344, 361, 366, 400, 426, 463, 495], "q = (1, 0, 1/2)": [46, 50, 51, 52, 60, 62, 64, 71, 73, 78, 81, 86, 86, 91, 99, 109, 112, 115, 116, 120, 133, 138, 157, 176, 208, 209, 217, 273, 285, 287, 292, 310, 311, 313, 319, 330, 361, 382, 408, 418, 471, 511], "q = (1/2, 1/2, 0)": [57, 64, 68, 69, 70, 75, 77, 78, 82, 88, 95, 99, 106, 110, 112, 113, 118, 124, 158, 170, 174, 177, 186, 188, 192, 200, 203, 210, 286, 290, 293, 294, 311, 314, 319, 319, 399, 415, 420, 421, 460, 468], "q = (1/2, 1/2, 1/2)": [58, 64, 66, 71, 73, 75, 77, 78, 81, 89, 95, 98, 105, 108, 114, 115, 120, 125, 161, 164, 166, 178, 185, 189, 194, 200, 204, 208, 286, 290, 294, 296, 310, 316, 318, 321, 400, 415, 420, 421, 457, 472]}, "dispersion_cm-1": {"(ζ, 0, 0)": {"ζ = 0": [0, 0, 0, 44, 57, 68, 71, 73, 74, 81, 84, 85, 86, 98, 104, 107, 110, 113, 122, 126, 134, 142, 156, 174, 211, 230, 232, 258, 281, 290, 291, 303, 308, 319, 322, 323, 361, 396, 399, 432, 458, 498], "ζ = 1/2*": [27, 29, 48, 54, 55, 62, 67, 73, 75, 78, 84, 86, 90, 94, 95, 104, 110, 117, 118, 125, 136, 145, 151, 175, 201, 219, 226, 270, 283, 287, 292, 307, 310, 317, 320, 336, 361, 382, 401, 427, 462, 498], "ζ = 1": [43, 47, 52, 53, 54, 61, 63, 70, 71, 76, 83, 85, 95, 100, 100, 107, 107, 110, 120, 125, 133, 143, 145, 178, 194, 214, 221, 276, 284, 287, 292, 310, 311, 315, 319, 344, 361, 366, 400, 426, 463, 495]}, "(0, ζ, 0)": {"ζ = 0": [0, 0, 0, 44, 57, 68, 71, 73, 77, 81, 84, 85, 90, 98, 104, 107, 110, 113, 118, 126, 133, 142, 145, 174, 197, 215, 230, 258, 290, 291, 303, 308, 313, 316, 323, 361, 365, 390, 399, 400, 452, 458], "ζ = 1/2*": [58, 63, 65, 71, 73, 74, 75, 76, 84, 89, 92, 97, 107, 110, 111, 112, 122, 122, 158, 171, 175, 180, 181, 189, 191, 200, 205, 207, 285, 290, 292, 296, 307, 318, 318, 323, 406, 410, 414, 426, 463, 466], "ζ = 1": [43, 47, 52, 53, 54, 61, 63, 70, 71, 76, 83, 85, 95, 100, 100, 107, 107, 110, 120, 125, 133, 143, 145, 178, 194, 214, 221, 276, 284, 287, 292, 310, 311, 315, 319, 344, 361, 366, 400, 426, 463, 495]}, "(0, 0, ζ)": {"ζ = 0": [0, 0, 0, 44, 57, 68, 71, 73, 74, 80, 81, 85, 94, 98, 104, 107, 110, 113, 118, 126, 139, 142, 158, 174, 197, 228, 230, 258, 281, 290, 291, 303, 308, 319, 323, 361, 365, 385, 399, 428, 458, 467], "ζ = 1/4*": [17, 18, 29, 44, 50, 64, 71, 72, 74, 81, 84, 86, 94, 96, 102, 107, 107, 114, 117, 127, 136, 147, 155, 177, 196, 225, 232, 258, 282, 288, 291, 304, 309, 319, 321, 361, 366, 385, 396, 433, 456, 468], "ζ = 1/2": [28, 33, 33, 36, 54, 62, 62, 72, 74, 81, 87, 89, 90, 97, 99, 102, 107, 114, 120, 125, 136, 150, 153, 179, 196, 222, 232, 257, 285, 286, 291, 306, 309, 319, 319, 361, 367, 385, 393, 438, 454, 468]}}, "density_of_states": {"bin_width_cm-1": 40, "percent_of_modes": [1, 19, 21, 10, 9, 6, 1, 16, 4, 3, 7, 4, 0]}, "mean_frequency_cm-1": 197, "mean_frequency_by_element_cm-1": {"La": 122, "Bi": 73, "O": 313}, "debye_temperature_of_the_mean_frequency_K": 378, "widest_gap_cm-1": 0, "zero_point_energy_meV_per_atom": 36.7, "vibrational_free_energy_meV_per_atom": {"50 K": 36, "100 K": 32, "200 K": 12, "298 K": -17, "600 K": -149, "1000 K": -382}, "vibrational_entropy_J_per_K_mol_atoms": {"50 K": 4.5, "100 K": 12.2, "200 K": 24.4, "298 K": 33.0, "600 K": 49.5, "1000 K": 62.1}, "isochoric_heat_capacity_J_per_K_mol_atoms": {"50 K": 7.9, "100 K": 14.4, "200 K": 20.5, "298 K": 22.6, "600 K": 24.3, "1000 K": 24.7}, "isochoric_specific_heat_at_298_K_J_per_g_K": 0.235, "mean_on_site_force_constant_N_per_m": {"La": 150, "Bi": 75, "O": 101}, "rms_displacement_along_one_axis_at_298_K_Å": {"La": 0.084, "Bi": 0.094, "O": 0.101}, "rms_displacement_along_one_axis_at_0_K_Å": {"La": 0.035, "Bi": 0.035, "O": 0.063}, "rms_displacement_by_axis_at_298_K_Å": {"La": {"a": 0.087, "b": 0.078, "c": 0.087}, "Bi": {"a": 0.095, "b": 0.087, "c": 0.095}, "O": {"a": 0.106, "b": 0.09, "c": 0.106}}}, "structure": {"cell": {"a": 13.943, "b": 4.163, "c": 12.409, "beta": 118.79}, "sites": [["La", "4i", 0.1207, 0, 0.4427], ["La", "4i", 0.1285, 0, 0.9021], ["La", "4i", 0.3492, 0, 0.7954], ["Bi", "4i", 0.3768, 0, 0.3171], ["O", "4i", 0.0631, 0, 0.2009], ["O", "4i", 0.3105, 0, 0.5898], ["O", "4i", 0.341, 0, 0.9888]], "relaxed_in": "r²SCAN", "starting_structure": "a guess, made by putting other elements into another crystal's structure, and relaxing or resizing it with learned potentials"}, "ground_state": {"method": "r²SCAN", "program": "dft", "energy_above_hull_meV_per_atom": 0, "magnetic_order": "none"}, "notes_on_the_results": {"notes": ["The zone's boundary is listed only where a wave doubles the cell. The softest mode there has 48% of its kinetic energy on La and 47% on Bi, and moves the atoms mostly along a. Bi moves furthest.", "The spectrum has no gap wider than 6 cm⁻¹.", "The remaining notes are on the crystal's structure and ground state.", "At its size, the gap in r²SCAN is typically 20 to 40% too narrow, by our tests, and can be under half the real one."]}, "run_times": {"this_property": ["r²SCAN single point, 97 runs: from 24 s (14 atoms, 216 k-points) to 1.8 min (28 atoms, 108 k-points) on 16 vCPUs, summing to 1.9 h.", "r²SCAN single point, 118 runs: from 53 s (28 atoms, 108 k-points) to 11 min (84 atoms, 36 k-points) on 16 vCPUs, summing to 9.5 h.", "r²SCAN DFPT permittivity and Born charges with their ground state (14 atoms, 80 k-points, 405-point k-mesh for the density and further k-points of its own for the field's response): 4.6 min on 16 vCPUs (AMD EPYC).", "phonopy, phonon spectrum and thermal properties from given force constants (14 atoms): 5 s on 4 vCPUs (AMD EPYC).", "phonopy, phonon density of states from given force constants (14 atoms): 3 s on 4 vCPUs (AMD EPYC).", "phonopy, phonon dispersion from given force constants (14 atoms): 2 s on 4 vCPUs (AMD EPYC).", "Together these used 185 vCPU-hours."]}}